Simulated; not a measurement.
{"formula": "Ca(NH3)2Br2", "space_group": "C2/m", "property": "Bader charges", "method": {"name": "r²SCAN+rVV10, with Bader's analysis of the density", "program": "our DFT code", "known_error": "In our tests on over 100 crystals, our DFT code's and VASP's mean charges of an element differed by 0.01 e in the median, and by about 0.3 e at most, in perchlorates, where our DFT code's match a calculation with all the electrons."}, "notes": ["A Bader charge is not an oxidation state: in a salt it's usually smaller, and in an alloy it also counts how the atoms share the space.", "Our own script averages the atoms' charges, and gives any maximum of the density on a bond between two like atoms of a non-metal or metalloid to those atoms.", "The remaining notes are on the crystal's structure and ground state.", "The gap in r²SCAN+rVV10 is typically 20 to 30% too narrow, by our tests."], "structure": {"cell": {"a": 13.221, "b": 4.265, "c": 6.014, "beta": 96.8}, "sites": [["Ca", "2a", 0, 0, 0], ["N", "4i", 0.1306, 0, 0.327], ["H", "4i", 0.2013, 0, 0.2751], ["H", "8j", 0.1276, 0.1888, 0.4298], ["Br", "4i", 0.3891, 0, 0.19]], "relaxed_in": "r²SCAN+rVV10", "starting_structure": "a guess, made by putting other elements into another crystal's structure, and relaxing or resizing it with learned potentials"}, "values": {"mean_charges_e": {"Ca": 1.59, "N": -1.22, "H": 0.4, "Br": -0.78}, "mean_basin_volumes_Å3": {"Ca": 13.3, "N": 19.4, "H": 4.2, "Br": 43.2}}, "ground_state": {"method": "r²SCAN+rVV10", "program": "our DFT code", "energy_above_hull_meV_per_atom": 0, "magnetic_order": "none"}, "notes_on_the_results": {"notes": ["The basins leave out 3% of the cell, where the density is under 0.001 electrons per bohr³."]}, "run_times": {"this_property": ["Our DFT code, r²SCAN+rVV10 single point with Bader charges (11 atoms, 240 k-points): 5 s on 16 vCPUs (AMD EPYC)."]}}